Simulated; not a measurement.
{"material": "Pm-3m MgAu(110) on R-3m B(10-11)", "family": "metals on semiconductors and insulators", "design": {"substrate": "B", "film": "MgAu", "fit": 1}, "method": "One abrupt interface between two stoichiometric slabs in vacuum, at 0 K, with the film strained to the substrate. Indices are on the axes of each space group's standard setting. Each crystal was relaxed beforehand in r²SCAN+rVV10 in VASP. The learned potential PET-MAD ranked its faces and endings, and with D3 chose the arrangement, and but for magnetic metals and some other magnets set the film's thinning and inner displacements and each slab's far face, which DFT holds as they are. r²SCAN+rVV10 in our DFT code (PAW, 480 eV, dipole correction) relaxed up to 6 Å on each side of the interface, and the same atoms of each slab alone, for up to three pairs of endings. The values are those of the pair with the highest work of separation less the cost of its two cuts, which is the potential's less what the bare slabs gain in DFT. That pair's bare substrate is then looked up in a table, made once beforehand, of the slabs that this library's calculations relaxed for the same cut of that face. The lowest in the same cell and on the same k-mesh is taken, unless one on another mesh, or in a smaller cell that tiles this one, is clearly lower. Any with more paired anions is passed over. The table's slab is run as it stands, in this cell and on this k-mesh, and here it's 0.31 J/m² lower than the search's own. So the work of separation, the substrate's bare levels and the dipole are that slab's. The bare film is the search's own, and may not be its lowest. The field that carries the joined cell's band edges to the interface is still fitted with the search's own slab. Band edges are those of the unstrained bulk crystals in HSE06, plus any spin–orbit shift, lined up by the atoms' potentials in each slab's middle, and followed to the interface along any field there.", "check_against_measurements": {"summary": "The barriers were compared with published measurements on 249 pairs, whatever face was measured and with a pair's two barriers related by its measured gap, and were 0.45 eV off for electrons and 0.53 for holes (root mean square), with the largest misses on wide gaps. Their differences between two substrates under one metal beat predicting none, though for electrons only narrowly without the gaps of over 5 eV, but those between two metals on one substrate didn't: they were 0.44 eV off against 0.38, though 70% of those measured at 0.2 eV or more had the right sign. The works were compared with those of 62 pairs, mostly from liquid drops on ceramics or glass and then raised by 28% (the median by which the solid metals' calculated surface energies exceed their liquids' measured surface tensions), and were 0.76 J/m² too high on average, most of all on nitrides, SiC and diamond, and their differences were worse than predicting none (1.04 against 0.54 J/m²). The dipole is unchecked. Where two metals' barriers were calculated to differ by 0.65 eV or more, the measured difference was typically a third of that, so a ranking of metals is the calculation's, and may not hold in real contacts. The 25 electron barriers that were calculated at 0.6 eV or less, with 1.5 eV or more for holes, were 0.5 eV too low on average. About a fifth of the library was added after this comparison: most of its magnets, ordered alloys and semimetals, every crystal of over 24 atoms, and those with Pr, Nd or a noble gas. Eleven electron barriers with those metals, seven of them Cr's, were then 0.77 eV off, or 0.43 without Cr on BN, which was 2.2 eV too low. Three more were stopped unfinished.", "properties": {"electron barrier": {"bar": "missed, with an error in a change of substrate of 0.63 eV, against a bar of 0.40 and 1.31 for predicting no change", "least_change_taken_as_resolved": "0.65 eV"}, "hole barrier": {"bar": "missed, with an error in a change of substrate of 0.80 eV, against a bar of 0.40 and 1.71 for predicting no change", "least_change_taken_as_resolved": "0.8 eV"}}, "failed": {"a barrier's change between two metals on one substrate": "an error of 0.44 eV, against a bar of 0.40 and 0.38 for predicting no change", "work of separation": "an error in a change of 1.04 J/m², against a bar of 0.45 and 0.54 for predicting no change"}}, "known_limit": "Against measurements of liquid metals on crystals with a gap, this method's works of separation did worse than predicting no change. They are those of ideal, clean faces, and can be many times the measured ones, above all on diamond, SiC and nitrides. Our DFT code often warns that a k-mesh, which is shifted off Γ, lacks the crystal's symmetry. For 107 bulk crystals with that warning, the HSE06 gaps were within 0.1 eV of VASP's. Its effect on the slabs is untested.", "warnings": ["Nothing tests how far the two crystals would react in time, or whether this interface could be grown. Other faces, endings or oxygen contents can give very different values."], "caution": "Some of these results are doubtful; see the notes after them.", "substrate": {"formula": "B", "space_group": "R-3m", "lattice_lengths_A": [4.896, 4.896, 12.508], "face": "(10-11)", "cells_in_the_ending": 1, "outer_planes_before_relaxing": "B₂, B₂ at 0.6 Å, B₄ at 1.5 Å, B₂ at 2.4 Å", "hse06_gap_eV": 2.05, "r2scan_rvv10_gap_without_spin_orbit_coupling_eV": 1.59, "spin_orbit_coupling_included": false, "bare_ionisation_energy_eV": 5.66, "bare_electron_affinity_eV": 3.61}, "film": {"formula": "MgAu", "space_group": "Pm-3m", "lattice_lengths_A": [3.253, 3.253, 3.253], "face": "(110)", "cells_in_the_ending": 1, "outer_planes_before_relaxing": "MgAu, MgAu at 2.3 Å", "on_the_relaxed_bare_face": "each element's outermost atom lies at a depth of 0.0 Å for Mg and 0.2 Å for Au", "note": "The lattice lengths are the unstrained crystal's, and the bare levels the strained film's.", "bare_work_function_eV": 4.17}, "fit": "6 cells of MgAu(110) on 4 of B(10-11), with [1-10] along [10-1-2], in 86.2 Å² and 252 atoms; the film is strained by +0.3% and −4.3% in the plane and +1.1% along its normal", "values": {"electron_barrier_eV": 1.68, "hole_barrier_eV": 0.38, "work_of_separation_J_per_m2": 2.55, "shortest_distance_across_A": 2.25, "interface_dipole_eV": -1.12}, "standard_errors": {}, "definitions": {"electron_barrier_eV": "The substrate's conduction edge less the Fermi level.", "hole_barrier_eV": "The Fermi level less the substrate's valence edge.", "work_of_separation_J_per_m2": "The energy to part the interface into two relaxed slabs, with the film still strained.", "shortest_distance_across_A": "The shortest distance between an atom of the substrate and one of the film.", "interface_dipole_eV": "How far joining raises the film's levels against the substrate's, from where a common vacuum level puts them."}, "search": ["the learned potential PET-MAD, with D3's dispersion, relaxed 32 placings, and has a work of separation of 2.84 J/m² for this one, against its own bare slabs", "B ends, before relaxing and in one cell of its face, in B₂, B₂ at 0.6 Å, B₄ at 1.5 Å, B₂ at 2.4 Å", "MgAu ends, before relaxing and in one cell of its face, in MgAu, MgAu at 2.3 Å"], "other_endings": [], "bonding": "shortest distance across 2.25 Å (Au–B, the film's atom first); contacts within 1.17 times their covalent radii and 0.7 Å of both atoms' shortest: Au–B 9.3 per nm² at 2.25–2.44 Å, Mg–B 16.2 per nm² at 2.34–2.60 Å", "structure": {"cell_A": [[0.0, 8.805, 0.0], [-9.792, 0.0, 0.0], [0.0, 0.0, 40.32]], "symbols": "B B B B B B B B B B B B B B B B B B B B B B B B B B B B B B B B B B B B B B B B B B B B B B B B B B B B B B B B B B B B B B B B B B B B B B B B B B B B B B B B B B B B B B B B B B B B B B B B B B B B B B B B B B B B B B B B B B B B B B B B B B B B B B B B B B B B B B B B B B B B B B B B B B B B B B B B B B B B B B B B B B B B B B B B B B B B B B B B B B B B B B B B B B B B B B B B Mg Au Mg Au Mg Au Mg Au Mg Au Mg Au Mg Au Mg Au Mg Au Mg Au Mg Au Mg Au Mg Au Mg Au Mg Au Mg Au Mg Au Mg Au Mg Au Mg Au Mg Au Mg Au Mg Au Mg Au Mg Au Mg Au Mg Au Mg Au Mg Au Mg Au", "substrate_atoms": 192, "positions_from_the_learned_potential_A": [[-2.45, 1.08, 7.19], [-2.45, 2.67, 7.24], [-4.0, 1.88, 7.63], [-5.8, 1.88, 7.63], [-3.34, 0.41, 8.49], [-1.56, 0.41, 8.49], [-6.47, 3.31, 8.55], [-3.32, 3.31, 8.55], [-5.9, 1.84, 9.42], [-3.89, 1.84, 9.42], [-2.45, 0.91, 9.9], [-2.45, 2.69, 9.99], [-4.89, 2.36, 11.02], [-4.9, 4.17, 11.12], [-6.34, 3.22, 11.6], [-3.45, 3.22, 11.6], [-5.77, 1.75, 12.45], [-4.03, 1.75, 12.45], [-1.58, 0.25, 12.53], [-3.32, 0.25, 12.53], [-3.45, 3.18, 13.37], [-6.34, 3.18, 13.37], [-4.9, 2.24, 13.88], [-4.9, 4.02, 13.97], [-2.45, 3.74, 15.02], [-4.9, 1.12, 15.11], [-1.44, 0.18, 15.62], [-3.45, 0.18, 15.62], [-3.32, 3.11, 16.46], [-6.47, 3.11, 16.46], [-4.03, 1.61, 16.54], [-5.77, 1.61, 16.54], [-3.45, 0.14, 17.39], [-1.44, 0.14, 17.39], [-2.45, 3.6, 17.87], [-4.89, 0.99, 17.97], [-2.47, 0.67, 19.02], [-2.47, 2.47, 19.1], [-3.89, 1.53, 19.61], [-1.04, 1.53, 19.55], [-3.31, 0.05, 20.48], [-1.59, 0.05, 20.44], [-6.5, 2.96, 20.53], [-3.32, 2.97, 20.53], [-0.93, 1.49, 21.28], [-3.98, 1.49, 21.36], [-2.4, 0.61, 21.9], [-2.39, 2.38, 21.93], [-4.89, 5.48, 7.19], [-4.89, 7.08, 7.24], [-6.45, 6.28, 7.63], [-8.24, 6.28, 7.63], [-5.79, 4.81, 8.49], [-4.01, 4.81, 8.49], [-8.92, 7.72, 8.55], [-5.77, 7.72, 8.55], [-8.35, 6.24, 9.42], [-6.34, 6.24, 9.42], [-4.9, 5.31, 9.9], [-4.9, 7.1, 9.99], [-7.34, 6.77, 11.02], [-7.34, 8.57, 11.12], [-8.79, 7.62, 11.6], [-5.9, 7.62, 11.6], [-8.22, 6.16, 12.45], [-6.47, 6.16, 12.45], [-4.03, 4.65, 12.53], [-5.77, 4.65, 12.53], [-5.9, 7.58, 13.37], [-8.79, 7.58, 13.37], [-7.34, 6.64, 13.88], [-7.34, 8.43, 13.97], [-4.9, 8.14, 15.02], [-7.34, 5.53, 15.11], [-3.89, 4.58, 15.62], [-5.9, 4.58, 15.62], [-5.77, 7.52, 16.46], [-8.92, 7.52, 16.46], [-6.47, 6.01, 16.54], [-8.22, 6.01, 16.54], [-5.9, 4.54, 17.39], [-3.89, 4.54, 17.39], [-4.89, 8.0, 17.87], [-7.34, 5.4, 17.97], [-4.88, 5.07, 19.01], [-4.88, 6.87, 19.1], [-6.31, 5.94, 19.55], [-3.45, 5.94, 19.61], [-5.76, 4.45, 20.44], [-4.04, 4.46, 20.48], [-8.9, 7.35, 20.44], [-5.78, 7.37, 20.49], [-3.38, 5.89, 21.36], [-6.43, 5.89, 21.28], [-4.95, 5.01, 21.89], [-4.96, 6.79, 21.93], [-7.34, 1.08, 7.19], [-7.34, 2.67, 7.24], [-8.9, 1.88, 7.63], [-0.9, 1.88, 7.63], [-8.23, 0.41, 8.49], [-6.46, 0.41, 8.49], [-1.57, 3.31, 8.55], [-8.22, 3.31, 8.55], [-1.0, 1.84, 9.42], [-8.78, 1.84, 9.42], [-7.34, 0.91, 9.9], [-7.34, 2.69, 9.99], [-9.79, 2.36, 11.02], [-9.79, 4.17, 11.12], [-1.44, 3.22, 11.6], [-8.35, 3.22, 11.6], [-0.87, 1.75, 12.45], [-8.92, 1.75, 12.45], [-6.47, 0.25, 12.53], [-8.22, 0.25, 12.53], [-8.35, 3.18, 13.37], [-1.44, 3.18, 13.37], [-9.79, 2.24, 13.88], [-0.0, 4.02, 13.97], [-7.34, 3.74, 15.02], [-0.0, 1.12, 15.11], [-6.34, 0.18, 15.62], [-8.35, 0.18, 15.62], [-8.22, 3.11, 16.46], [-1.58, 3.11, 16.46], [-8.92, 1.61, 16.54], [-0.87, 1.61, 16.54], [-8.35, 0.14, 17.39], [-6.34, 0.14, 17.39], [-7.34, 3.6, 17.87], [-0.0, 1.0, 17.97], [-7.33, 0.68, 19.0], [-7.33, 2.46, 19.08], [-8.79, 1.53, 19.52], [-5.92, 1.53, 19.62], [-8.23, 0.07, 20.4], [-6.51, 0.06, 20.48], [-1.57, 2.96, 20.49], [-8.25, 2.95, 20.44], [-5.86, 1.49, 21.4], [-8.93, 1.49, 21.27], [-7.47, 0.61, 21.86], [-7.48, 2.39, 21.89], [-9.79, 5.48, 7.19], [-9.79, 7.08, 7.24], [-1.55, 6.28, 7.63], [-3.35, 6.28, 7.63], [-0.89, 4.81, 8.49], [-8.9, 4.81, 8.49], [-4.02, 7.72, 8.55], [-0.87, 7.72, 8.55], [-3.45, 6.24, 9.42], [-1.44, 6.24, 9.42], [-0.0, 5.31, 9.9], [-0.0, 7.1, 9.99], [-2.45, 6.77, 11.02], [-2.45, 8.57, 11.12], [-3.89, 7.62, 11.6], [-1.0, 7.62, 11.6], [-3.32, 6.16, 12.45], [-1.58, 6.16, 12.45], [-8.92, 4.65, 12.53], [-0.87, 4.65, 12.53], [-1.0, 7.58, 13.37], [-3.89, 7.58, 13.37], [-2.45, 6.64, 13.88], [-2.45, 8.43, 13.97], [-0.0, 8.14, 15.02], [-2.45, 5.53, 15.11], [-8.79, 4.58, 15.62], [-1.0, 4.58, 15.62], [-0.87, 7.52, 16.46], [-4.03, 7.52, 16.46], [-1.58, 6.01, 16.54], [-3.32, 6.01, 16.54], [-1.0, 4.54, 17.39], [-8.79, 4.54, 17.39], [-0.01, 8.0, 17.87], [-2.45, 5.39, 17.98], [-0.01, 5.08, 19.0], [-0.02, 6.86, 19.08], [-1.43, 5.93, 19.61], [-8.36, 5.94, 19.52], [-0.84, 4.46, 20.48], [-8.91, 4.47, 20.4], [-4.03, 7.36, 20.53], [-0.85, 7.36, 20.52], [-8.22, 5.89, 21.27], [-1.5, 5.89, 21.4], [-9.67, 5.01, 21.86], [-9.67, 6.79, 21.89], [-3.67, 5.87, 33.13], [-5.3, 8.07, 32.87], [-3.67, 8.07, 30.67], [-5.3, 5.87, 30.69], [-3.67, 5.87, 28.37], [-5.3, 8.07, 28.37], [-3.66, 8.06, 26.07], [-5.35, 5.87, 26.11], [-3.6, 5.85, 23.74], [-5.27, 7.98, 23.82], [-3.67, 1.47, 33.13], [-5.3, 3.67, 32.87], [-3.67, 3.67, 30.67], [-5.3, 1.47, 30.69], [-3.67, 1.47, 28.37], [-5.3, 3.67, 28.37], [-3.69, 3.66, 26.07], [-5.21, 1.45, 25.99], [-3.74, 1.46, 23.74], [-5.28, 3.75, 23.76], [-6.93, 5.87, 33.13], [-8.56, 8.07, 32.87], [-6.93, 8.07, 30.67], [-8.57, 5.87, 30.69], [-6.93, 5.87, 28.37], [-8.56, 8.07, 28.37], [-6.96, 8.12, 26.04], [-8.42, 5.87, 26.02], [-6.96, 5.86, 23.58], [-8.54, 8.08, 23.51], [-6.93, 1.47, 33.13], [-8.56, 3.67, 32.87], [-6.93, 3.67, 30.67], [-8.57, 1.47, 30.69], [-6.93, 1.47, 28.37], [-8.56, 3.67, 28.37], [-6.95, 3.61, 26.03], [-8.72, 1.47, 26.02], [-6.93, 1.47, 23.98], [-8.59, 3.68, 23.51], [-0.4, 5.87, 33.13], [-2.04, 8.07, 32.87], [-0.41, 8.07, 30.67], [-2.04, 5.87, 30.69], [-0.4, 5.87, 28.37], [-2.04, 8.07, 28.37], [-0.39, 8.02, 26.03], [-2.14, 5.85, 25.99], [-0.42, 5.87, 23.98], [-2.08, 8.15, 23.77], [-0.4, 1.47, 33.13], [-2.04, 3.67, 32.87], [-0.41, 3.67, 30.67], [-2.04, 1.47, 30.69], [-0.4, 1.47, 28.37], [-2.04, 3.67, 28.37], [-0.38, 3.72, 26.05], [-1.99, 1.47, 26.11], [-0.4, 1.45, 23.58], [-2.06, 3.58, 23.82]], "relaxed_positions_A": [[-2.45, 1.08, 7.19], [-2.45, 2.67, 7.24], [-4.0, 1.88, 7.63], [-5.8, 1.88, 7.63], [-3.34, 0.41, 8.49], [-1.56, 0.41, 8.49], [-6.47, 3.31, 8.55], [-3.32, 3.31, 8.55], [-5.9, 1.84, 9.42], [-3.89, 1.84, 9.42], [-2.45, 0.91, 9.9], [-2.45, 2.69, 9.99], [-4.89, 2.36, 11.02], [-4.9, 4.17, 11.12], [-6.34, 3.22, 11.6], [-3.45, 3.22, 11.6], [-5.77, 1.75, 12.45], [-4.03, 1.75, 12.45], [-1.58, 0.25, 12.53], [-3.32, 0.25, 12.53], [-3.45, 3.18, 13.37], [-6.34, 3.18, 13.37], [-4.9, 2.24, 13.88], [-4.9, 4.02, 13.97], [-2.45, 3.74, 15.02], [-4.9, 1.12, 15.11], [-1.44, 0.18, 15.62], [-3.45, 0.18, 15.62], [-3.32, 3.11, 16.46], [-6.47, 3.11, 16.46], [-4.03, 1.61, 16.54], [-5.77, 1.61, 16.54], [-3.45, 0.14, 17.39], [-1.44, 0.14, 17.39], [-2.45, 3.6, 17.89], [-4.89, 0.98, 17.99], [-2.47, 0.69, 19.05], [-2.47, 2.5, 19.13], [-3.89, 1.54, 19.65], [-1.04, 1.54, 19.59], [-3.31, 0.08, 20.53], [-1.58, 0.07, 20.49], [-6.5, 2.97, 20.57], [-3.31, 2.98, 20.58], [-0.93, 1.52, 21.32], [-3.95, 1.52, 21.41], [-2.39, 0.63, 21.96], [-2.38, 2.41, 22.0], [-4.89, 5.48, 7.19], [-4.89, 7.08, 7.24], [-6.45, 6.28, 7.63], [-8.24, 6.28, 7.63], [-5.79, 4.81, 8.49], [-4.01, 4.81, 8.49], [-8.92, 7.72, 8.55], [-5.77, 7.72, 8.55], [-8.35, 6.24, 9.42], [-6.34, 6.24, 9.42], [-4.9, 5.31, 9.9], [-4.9, 7.1, 9.99], [-7.34, 6.77, 11.02], [-7.34, 8.57, 11.12], [-8.79, 7.62, 11.6], [-5.9, 7.62, 11.6], [-8.22, 6.16, 12.45], [-6.47, 6.16, 12.45], [-4.03, 4.65, 12.53], [-5.77, 4.65, 12.53], [-5.9, 7.58, 13.37], [-8.79, 7.58, 13.37], [-7.34, 6.64, 13.88], [-7.34, 8.43, 13.97], [-4.9, 8.14, 15.02], [-7.34, 5.53, 15.11], [-3.89, 4.58, 15.62], [-5.9, 4.58, 15.62], [-5.77, 7.52, 16.46], [-8.92, 7.52, 16.46], [-6.47, 6.01, 16.54], [-8.22, 6.01, 16.54], [-5.9, 4.54, 17.39], [-3.89, 4.54, 17.39], [-4.89, 8.0, 17.89], [-7.34, 5.39, 17.98], [-4.87, 5.09, 19.05], [-4.88, 6.9, 19.13], [-6.31, 5.94, 19.59], [-3.45, 5.95, 19.65], [-5.77, 4.48, 20.49], [-4.03, 4.48, 20.53], [-8.9, 7.38, 20.49], [-5.78, 7.39, 20.54], [-3.39, 5.92, 21.41], [-6.41, 5.92, 21.32], [-4.96, 5.03, 21.96], [-4.96, 6.81, 22.0], [-7.34, 1.08, 7.19], [-7.34, 2.67, 7.24], [-8.9, 1.88, 7.63], [-0.9, 1.88, 7.63], [-8.23, 0.41, 8.49], [-6.46, 0.41, 8.49], [-1.57, 3.31, 8.55], [-8.22, 3.31, 8.55], [-1.0, 1.84, 9.42], [-8.78, 1.84, 9.42], [-7.34, 0.91, 9.9], [-7.34, 2.69, 9.99], [-9.79, 2.36, 11.02], [-9.79, 4.17, 11.12], [-1.44, 3.22, 11.6], [-8.35, 3.22, 11.6], [-0.87, 1.75, 12.45], [-8.92, 1.75, 12.45], [-6.47, 0.25, 12.53], [-8.22, 0.25, 12.53], [-8.35, 3.18, 13.37], [-1.44, 3.18, 13.37], [-9.79, 2.24, 13.88], [0.0, 4.02, 13.97], [-7.34, 3.74, 15.02], [0.0, 1.12, 15.11], [-6.34, 0.18, 15.62], [-8.35, 0.18, 15.62], [-8.22, 3.11, 16.46], [-1.58, 3.11, 16.46], [-8.92, 1.61, 16.54], [-0.87, 1.61, 16.54], [-8.35, 0.14, 17.39], [-6.34, 0.14, 17.39], [-7.34, 3.6, 17.89], [-0.0, 0.99, 17.98], [-7.32, 0.7, 19.04], [-7.32, 2.49, 19.11], [-8.77, 1.54, 19.56], [-5.91, 1.54, 19.66], [-8.22, 0.09, 20.44], [-6.5, 0.09, 20.53], [-1.57, 2.99, 20.54], [-8.24, 2.97, 20.49], [-5.87, 1.52, 21.46], [-8.91, 1.52, 21.31], [-7.48, 0.63, 21.93], [-7.48, 2.42, 21.96], [-9.79, 5.48, 7.19], [-9.79, 7.08, 7.24], [-1.55, 6.28, 7.63], [-3.35, 6.28, 7.63], [-0.89, 4.81, 8.49], [-8.9, 4.81, 8.49], [-4.02, 7.72, 8.55], [-0.87, 7.72, 8.55], [-3.45, 6.24, 9.42], [-1.44, 6.24, 9.42], [-0.0, 5.31, 9.9], [-0.0, 7.1, 9.99], [-2.45, 6.77, 11.02], [-2.45, 8.57, 11.12], [-3.89, 7.62, 11.6], [-1.0, 7.62, 11.6], [-3.32, 6.16, 12.45], [-1.58, 6.16, 12.45], [-8.92, 4.65, 12.53], [-0.87, 4.65, 12.53], [-1.0, 7.58, 13.37], [-3.89, 7.58, 13.37], [-2.45, 6.64, 13.88], [-2.45, 8.43, 13.97], [0.0, 8.14, 15.02], [-2.45, 5.53, 15.11], [-8.79, 4.58, 15.62], [-1.0, 4.58, 15.62], [-0.87, 7.52, 16.46], [-4.03, 7.52, 16.46], [-1.58, 6.01, 16.54], [-3.32, 6.01, 16.54], [-1.0, 4.54, 17.39], [-8.79, 4.54, 17.39], [-0.01, 8.0, 17.89], [-2.45, 5.38, 17.99], [-0.02, 5.1, 19.04], [-0.02, 6.89, 19.11], [-1.44, 5.95, 19.66], [-8.36, 5.94, 19.56], [-0.85, 4.49, 20.53], [-8.91, 4.49, 20.44], [-4.03, 7.38, 20.58], [-0.85, 7.38, 20.57], [-8.23, 5.92, 21.31], [-1.48, 5.92, 21.45], [-9.66, 5.03, 21.93], [-9.65, 6.82, 21.96], [-3.67, 5.88, 33.27], [-5.3, 8.08, 33.01], [-3.67, 8.08, 30.81], [-5.31, 5.88, 30.83], [-3.67, 5.88, 28.51], [-5.3, 8.08, 28.51], [-3.66, 8.08, 26.2], [-5.37, 5.88, 26.17], [-3.57, 5.88, 23.8], [-5.28, 7.98, 23.9], [-3.67, 1.48, 33.27], [-5.3, 3.68, 33.01], [-3.67, 3.68, 30.81], [-5.31, 1.48, 30.83], [-3.67, 1.48, 28.51], [-5.3, 3.68, 28.51], [-3.68, 3.67, 26.2], [-5.2, 1.46, 26.07], [-3.77, 1.48, 23.81], [-5.28, 3.79, 23.84], [-6.94, 5.88, 33.27], [-8.57, 8.08, 33.01], [-6.94, 8.08, 30.81], [-8.57, 5.88, 30.83], [-6.93, 5.88, 28.51], [-8.57, 8.08, 28.51], [-6.97, 8.16, 26.18], [-8.37, 5.88, 26.05], [-6.98, 5.89, 23.59], [-8.56, 8.1, 23.65], [-6.94, 1.48, 33.27], [-8.57, 3.68, 33.01], [-6.94, 3.68, 30.81], [-8.57, 1.48, 30.83], [-6.93, 1.48, 28.51], [-8.57, 3.68, 28.51], [-6.96, 3.6, 26.17], [-8.76, 1.47, 26.05], [-6.92, 1.48, 24.06], [-8.57, 3.69, 23.65], [-0.41, 5.88, 33.27], [-2.04, 8.08, 33.01], [-0.41, 8.08, 30.81], [-2.04, 5.88, 30.83], [-0.41, 5.88, 28.51], [-2.04, 8.08, 28.51], [-0.38, 8.0, 26.17], [-2.14, 5.86, 26.07], [-0.42, 5.88, 24.06], [-2.06, 8.2, 23.84], [-0.41, 1.48, 33.27], [-2.04, 3.68, 33.01], [-0.41, 3.68, 30.81], [-2.04, 1.48, 30.83], [-0.41, 1.48, 28.51], [-2.04, 3.68, 28.51], [-0.37, 3.76, 26.18], [-1.97, 1.48, 26.17], [-0.36, 1.48, 23.59], [-2.06, 3.58, 23.9]], "largest_force_eV_per_A": 0.063}, "notes_on_the_results": {"warnings": ["Alone, the slab of B has states deep in its gap, as a face that isn't fully reconstructed does. Its bare levels, the dipole and the work may therefore be far from a real surface's, and so may the line-up where the crystals hardly bond.", "Alone, the slab of B has rearranged, moving an atom of B by 1.9 Å. Its bare levels are that slab's, and the work is measured against it.", "The method joins the film to the table's slab again only where under 0.5 J/m² of work is left, so this joined cell is the search's own, and may not be the lowest. A lower one would have a higher work, and could have another line-up and dipole.", "The comparison with measurements had each search's own bare slabs and joined cell, so it doesn't test a work that is found this way."]}, "run_times": ["structure search with the learned potential PET-MAD and D3 (252 atoms): 751 s on 16 vCPUs (AMD EPYC).", "r²SCAN+rVV10 potentials and edges of a bulk crystal in our DFT code (12 atoms): 4 s on 16 vCPUs (AMD EPYC).", "HSE06 band edges of a bulk crystal in our DFT code (12 atoms): 7 s on 16 vCPUs (Intel Xeon).", "r²SCAN+rVV10 relaxation of a slab in our DFT code, 3 runs (60 to 252 atoms): 116 to 561 s each on 16 vCPUs (AMD EPYC).", "r²SCAN+rVV10 single point of a slab in our DFT code, 3 runs (60 to 252 atoms): 65 to 568 s each on 16 vCPUs (AMD EPYC, Intel Xeon).", "r²SCAN+rVV10 single point of the table's slab in our DFT code (192 atoms): 246 s on 16 vCPUs (Intel Xeon).", "HSE06 band edges of B, at listed points and over the zone, in our DFT code (12 atoms): 10 s on 16 vCPUs (AMD EPYC)."]}